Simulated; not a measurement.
{"material": "Fm-3m CdF₂(110) on R-3 ZnSnF₆(01-12)", "family": "junctions of semiconductors and insulators", "design": {"substrate": "ZnSnF6", "film": "CdF2", "fit": 1}, "method": "One abrupt interface between two stoichiometric slabs in vacuum, at 0 K, with the film strained to the substrate. Indices are on the axes of each space group's standard setting. Each crystal was relaxed beforehand in r²SCAN+rVV10 in VASP. The learned potential PET-MAD ranked its faces and endings, and with D3 chose the arrangement, and but for magnetic metals and some other magnets set the film's thinning and inner displacements and each slab's far face, which DFT holds as they are. r²SCAN+rVV10 in our DFT code (PAW, 480 eV, dipole correction) relaxed up to 6 Å on each side of the interface, and the same atoms of each slab alone, for up to three pairs of endings. The values are those of the pair with the highest work of separation less the cost of its two cuts, which is the potential's less what the bare slabs gain in DFT. Band edges are those of the unstrained bulk crystals in HSE06, plus any spin–orbit shift from r²SCAN in VASP, lined up by the atoms' potentials in each slab's middle, and followed to the interface along any field there.", "check_against_measurements": {"summary": "The valence offsets were compared with published measurements on 103 pairs, whatever face was measured, and the conduction offsets on 40, many of them derived from measured gaps. They were 0.91 and 0.93 eV off (root mean square). Half of the valence offsets were within 0.38 eV, but 19 missed by over 1 eV, and the worst by 3.9 eV. Sorted afterwards, those with a face that is said to be made neutral by a partly filled plane, or with a warning of a field, did no better than predicting no change, and those with a gap of over 6 eV were about 1.2 eV off. The work and the dipole are unchecked. About a fifth of the library was added after this comparison: most of its magnets, ordered alloys and semimetals, every crystal of over 24 atoms, and those with Pr, Nd or a noble gas.", "properties": {"valence offset": {"bar": "missed, with a mean error in a change of 0.92 eV, against a bar of 0.35 and 1.76 for predicting no change", "least_change_taken_as_resolved": "0.95 eV"}, "conduction offset": {"bar": "missed, with a mean error in a change of 0.70 eV, against a bar of 0.35 and 1.42 for predicting no change", "least_change_taken_as_resolved": "0.95 eV"}}}, "known_limit": "Our DFT code often warns that a k-mesh, which is shifted off Γ, lacks the crystal's symmetry. For 107 bulk crystals with that warning, the HSE06 gaps were within 0.1 eV of VASP's. Its effect on the slabs is untested.", "warnings": ["Nothing tests how far the two crystals would react in time, or whether this interface could be grown. Other faces, endings or oxygen contents can give very different values."], "caution": "Some of these results are doubtful; see the notes after them.", "substrate": {"formula": "ZnSnF6", "space_group": "R-3", "lattice_lengths_A": [5.0, 5.0, 13.991], "face": "(01-12)", "cells_in_the_ending": 1, "outer_planes_before_relaxing": "F, F₂ at 1.3 Å, ZnSn at 1.8 Å, F₂ at 2.4 Å (the cut goes through a plane of F₂, and leaves it partly filled, with F)", "on_the_relaxed_bare_face": "each element's outermost atom lies at a depth of 0.0 Å for F, 1.7 Å for Sn and 2.0 Å for Zn", "hse06_gap_eV": 6.33, "r2scan_rvv10_gap_without_spin_orbit_coupling_eV": 4.55, "spin_orbit_coupling_included": true, "bare_ionisation_energy_eV": 11.96, "bare_electron_affinity_eV": 5.64}, "film": {"formula": "CdF2", "space_group": "Fm-3m", "lattice_lengths_A": [5.378, 5.378, 5.378], "face": "(110)", "cells_in_the_ending": 1, "outer_planes_before_relaxing": "CdF₂, CdF₂ at 1.9 Å", "on_the_relaxed_bare_face": "each element's outermost atom lies at a depth of 0.0 Å for F and 0.2 Å for Cd", "note": "The lattice lengths are the unstrained crystal's, and the bare levels the strained film's.", "hse06_gap_eV": 5.22, "r2scan_rvv10_gap_without_spin_orbit_coupling_eV": 3.74, "spin_orbit_coupling_included": true, "bare_ionisation_energy_eV": 9.07, "bare_electron_affinity_eV": 3.85}, "fit": "4 cells of CdF₂(110) on 3 of ZnSnF₆(01-12), with [001] along [01-1-1], in 82.3 Å² and 240 atoms; the film is strained by +2.0% and −1.4% in the plane and +0.2% along its normal", "values": {"valence_offset_eV": 3.35, "conduction_offset_eV": 2.25, "work_of_separation_J_per_m2": 0.3, "shortest_distance_across_A": 2.3, "interface_dipole_eV": 0.46, "alignment": "staggered (type II), with the lower conduction edge in ZnSnF₆ and the higher valence edge in CdF₂"}, "standard_errors": {}, "definitions": {"valence_offset_eV": "The film's valence edge less the substrate's.", "conduction_offset_eV": "The film's conduction edge less the substrate's.", "work_of_separation_J_per_m2": "The energy to part the interface into two relaxed slabs, with the film still strained.", "shortest_distance_across_A": "The shortest distance between an atom of the substrate and one of the film.", "interface_dipole_eV": "How far joining raises the film's levels against the substrate's, from where a common vacuum level puts them."}, "search": ["the learned potential PET-MAD, with D3's dispersion, relaxed 32 placings, and has a work of separation of 0.34 J/m² for this one", "ZnSnF₆ ends, before relaxing and in one cell of its face, in F, F₂ at 1.3 Å, ZnSn at 1.8 Å, F₂ at 2.4 Å (the cut goes through a plane of F₂, and leaves it partly filled, with F)", "CdF₂ ends, before relaxing and in one cell of its face, in CdF₂, CdF₂ at 1.9 Å"], "other_endings": [], "bonding": "shortest distance across 2.30 Å (Cd–F, the film's atom first); contacts within 1.17 times their covalent radii and 0.7 Å of both atoms' shortest: Cd–F 1.2 per nm² at 2.30 Å", "structure": {"cell_A": [[0.0, 5.485, 0.0], [-15.0, 0.0, 0.0], [0.0, 0.0, 51.2]], "symbols": "F F F Zn Sn F F F F F F Zn Sn F F F F F F Zn Sn F F F F F F Zn Sn F F F F F F Zn Sn F F F F F F Zn Sn F F F F F F Zn Sn F F F F F F Zn Sn F F F F F F Zn Sn F F F F F F Zn Sn F F F F F F Zn Sn F F F F F F Zn Sn F F F F F F Zn Sn F F F F F F Zn Sn F F F F F F Zn Sn F F F Cd F F Cd F F Cd F F Cd F F Cd F F Cd F F Cd F F Cd F F Cd F F Cd F F Cd F F Cd F F Cd F F Cd F F Cd F F Cd F F Cd F F Cd F F Cd F F Cd F F Cd F F Cd F F Cd F F Cd F F Cd F F Cd F F Cd F F Cd F F Cd F F Cd F F Cd F F Cd F F Cd F F Cd F F Cd F F Cd F F Cd F F Cd F F Cd F F Cd F F", "substrate_atoms": 120, "positions_from_the_learned_potential_A": [[-6.79, 4.76, 6.77], [-8.51, 2.9, 8.03], [-9.15, 0.16, 8.08], [-4.99, 1.8, 8.72], [-7.52, 4.57, 8.52], [-5.96, 3.46, 9.1], [-6.63, 0.79, 9.11], [-8.17, 4.37, 10.39], [-9.21, 1.62, 10.53], [-5.87, 5.19, 11.77], [-6.59, 2.42, 11.77], [-7.5, 4.13, 12.32], [-5.0, 1.39, 12.32], [-8.39, 0.37, 12.86], [-9.13, 3.08, 12.87], [-5.74, 1.16, 14.15], [-6.76, 3.89, 14.18], [-8.37, 1.98, 15.46], [-9.11, 4.69, 15.46], [-5.0, 0.93, 16.01], [-7.5, 3.67, 16.01], [-5.89, 2.65, 16.55], [-6.63, 5.36, 16.55], [-8.24, 3.44, 17.83], [-9.26, 0.69, 17.86], [-5.87, 4.26, 19.14], [-6.61, 1.48, 19.15], [-7.5, 3.2, 19.7], [-5.0, 0.46, 19.67], [-8.41, 4.91, 20.24], [-9.11, 2.13, 20.26], [-5.75, 0.23, 21.51], [-6.78, 2.93, 21.64], [-8.36, 1.02, 22.93], [-9.05, 3.86, 22.8], [-10.03, 0.0, 23.28], [-7.53, 2.75, 23.47], [-5.95, 1.68, 24.09], [-6.54, 4.4, 24.03], [-8.52, 2.65, 25.11], [-1.79, 4.76, 6.77], [-3.51, 2.9, 8.03], [-4.15, 0.16, 8.08], [-14.99, 1.8, 8.72], [-2.52, 4.57, 8.52], [-0.96, 3.46, 9.1], [-1.63, 0.79, 9.11], [-3.17, 4.37, 10.39], [-4.21, 1.62, 10.53], [-0.87, 5.19, 11.77], [-1.59, 2.42, 11.77], [-2.5, 4.13, 12.32], [-0.0, 1.39, 12.32], [-3.39, 0.37, 12.86], [-4.13, 3.08, 12.87], [-0.74, 1.16, 14.15], [-1.76, 3.89, 14.18], [-3.37, 1.98, 15.46], [-4.11, 4.69, 15.46], [-0.0, 0.93, 16.01], [-2.5, 3.67, 16.01], [-0.89, 2.65, 16.55], [-1.63, 5.36, 16.55], [-3.24, 3.44, 17.83], [-4.26, 0.69, 17.86], [-0.87, 4.26, 19.14], [-1.61, 1.48, 19.15], [-2.5, 3.2, 19.67], [-15.0, 0.46, 19.67], [-3.42, 4.91, 20.26], [-4.12, 2.14, 20.26], [-0.76, 0.23, 21.48], [-1.81, 2.99, 21.58], [-3.43, 1.12, 22.97], [-4.02, 3.89, 23.08], [-5.06, 0.06, 23.36], [-2.41, 2.78, 23.44], [-0.77, 1.72, 23.84], [-1.46, 4.46, 23.97], [-2.92, 2.51, 25.26], [-11.79, 4.76, 6.77], [-13.51, 2.9, 8.03], [-14.15, 0.16, 8.08], [-9.99, 1.8, 8.72], [-12.52, 4.57, 8.52], [-10.96, 3.46, 9.1], [-11.63, 0.79, 9.11], [-13.17, 4.37, 10.39], [-14.21, 1.62, 10.53], [-10.87, 5.19, 11.77], [-11.59, 2.42, 11.77], [-12.5, 4.13, 12.32], [-10.0, 1.39, 12.32], [-13.39, 0.37, 12.86], [-14.13, 3.08, 12.87], [-10.74, 1.16, 14.15], [-11.76, 3.89, 14.18], [-13.37, 1.98, 15.46], [-14.11, 4.69, 15.46], [-10.0, 0.93, 16.01], [-12.5, 3.67, 16.01], [-10.89, 2.65, 16.55], [-11.63, 5.36, 16.55], [-13.24, 3.44, 17.83], [-14.26, 0.69, 17.86], [-10.87, 4.26, 19.14], [-11.61, 1.48, 19.15], [-12.5, 3.2, 19.68], [-10.0, 0.46, 19.66], [-13.41, 4.91, 20.24], [-14.12, 2.14, 20.26], [-10.78, 0.25, 21.47], [-11.76, 2.98, 21.58], [-13.31, 1.02, 22.84], [-14.01, 3.85, 22.91], [-14.96, 0.03, 23.29], [-12.44, 2.73, 23.42], [-10.85, 1.66, 23.94], [-11.49, 4.39, 24.0], [-13.27, 2.47, 25.13], [-11.29, 5.27, 44.22], [-9.42, 1.07, 44.43], [-9.41, 3.97, 44.43], [-9.42, 2.53, 42.59], [-11.29, 3.87, 42.44], [-11.3, 1.18, 42.44], [-11.3, 5.27, 40.56], [-9.42, 1.16, 40.59], [-9.42, 3.89, 40.59], [-9.42, 2.52, 38.69], [-11.3, 3.9, 38.69], [-11.3, 1.15, 38.69], [-11.3, 5.27, 36.79], [-9.42, 1.16, 36.79], [-9.42, 3.89, 36.79], [-9.42, 2.52, 34.88], [-11.3, 3.9, 34.88], [-11.3, 1.15, 34.88], [-11.3, 5.27, 32.97], [-9.42, 1.16, 32.98], [-9.42, 3.89, 32.98], [-9.44, 2.53, 31.08], [-11.3, 3.9, 31.07], [-11.3, 1.14, 31.07], [-11.28, 5.27, 29.03], [-9.42, 1.14, 29.2], [-9.42, 3.91, 29.2], [-9.38, 2.53, 27.38], [-11.26, 3.83, 27.21], [-11.25, 1.22, 27.21], [-0.04, 5.27, 44.22], [-13.17, 1.07, 44.43], [-13.16, 3.97, 44.43], [-13.17, 2.53, 42.59], [-0.04, 3.87, 42.44], [-0.05, 1.18, 42.44], [-0.05, 5.27, 40.56], [-13.17, 1.16, 40.59], [-13.17, 3.89, 40.59], [-13.17, 2.52, 38.69], [-0.05, 3.9, 38.69], [-0.05, 1.15, 38.69], [-0.05, 5.27, 36.79], [-13.17, 1.16, 36.79], [-13.17, 3.89, 36.79], [-13.17, 2.52, 34.88], [-0.05, 3.9, 34.88], [-0.05, 1.15, 34.88], [-0.05, 5.27, 32.97], [-13.17, 1.16, 32.98], [-13.17, 3.89, 32.98], [-13.17, 2.52, 31.08], [-0.04, 3.9, 31.07], [-0.04, 1.14, 31.07], [-0.05, 5.26, 29.03], [-13.17, 1.13, 29.18], [-13.17, 3.92, 29.18], [-13.17, 2.52, 27.4], [-0.08, 3.84, 27.2], [-0.08, 1.21, 27.23], [-3.79, 5.27, 44.22], [-1.92, 1.07, 44.43], [-1.91, 3.97, 44.43], [-1.92, 2.53, 42.59], [-3.79, 3.87, 42.44], [-3.8, 1.18, 42.44], [-3.8, 5.27, 40.56], [-1.92, 1.16, 40.59], [-1.92, 3.89, 40.59], [-1.92, 2.52, 38.69], [-3.8, 3.9, 38.69], [-3.8, 1.15, 38.69], [-3.8, 5.27, 36.79], [-1.92, 1.16, 36.79], [-1.92, 3.89, 36.79], [-1.92, 2.52, 34.88], [-3.8, 3.9, 34.88], [-3.8, 1.15, 34.88], [-3.8, 5.27, 32.97], [-1.92, 1.16, 32.98], [-1.92, 3.89, 32.98], [-1.91, 2.52, 31.09], [-3.78, 3.9, 31.1], [-3.78, 1.15, 31.1], [-3.81, 5.27, 29.12], [-1.92, 1.14, 29.21], [-1.92, 3.91, 29.21], [-1.95, 2.52, 27.4], [-3.86, 3.85, 27.33], [-3.86, 1.2, 27.32], [-7.54, 5.27, 44.22], [-5.67, 1.07, 44.43], [-5.66, 3.97, 44.43], [-5.67, 2.53, 42.59], [-7.54, 3.87, 42.44], [-7.55, 1.18, 42.44], [-7.55, 5.27, 40.56], [-5.67, 1.16, 40.59], [-5.67, 3.89, 40.59], [-5.67, 2.52, 38.69], [-7.55, 3.9, 38.69], [-7.55, 1.15, 38.69], [-7.55, 5.27, 36.79], [-5.67, 1.16, 36.79], [-5.67, 3.89, 36.79], [-5.67, 2.52, 34.88], [-7.55, 3.9, 34.88], [-7.55, 1.15, 34.88], [-7.55, 5.27, 32.97], [-5.67, 1.16, 32.98], [-5.67, 3.89, 32.98], [-5.68, 2.53, 31.11], [-7.57, 3.9, 31.1], [-7.57, 1.15, 31.1], [-7.55, 5.27, 29.11], [-5.69, 1.13, 29.28], [-5.68, 3.92, 29.29], [-5.67, 2.52, 27.48], [-7.49, 3.84, 27.32], [-7.5, 1.21, 27.28]], "relaxed_positions_A": [[-6.79, 4.76, 6.77], [-8.51, 2.9, 8.03], [-9.15, 0.16, 8.08], [-4.99, 1.8, 8.72], [-7.52, 4.57, 8.52], [-5.96, 3.46, 9.1], [-6.63, 0.79, 9.11], [-8.17, 4.37, 10.39], [-9.21, 1.62, 10.53], [-5.87, 5.19, 11.77], [-6.59, 2.42, 11.77], [-7.5, 4.13, 12.32], [-5.0, 1.39, 12.32], [-8.39, 0.37, 12.86], [-9.13, 3.08, 12.87], [-5.74, 1.16, 14.15], [-6.76, 3.89, 14.18], [-8.37, 1.98, 15.46], [-9.11, 4.69, 15.46], [-5.0, 0.93, 16.01], [-7.5, 3.67, 16.01], [-5.89, 2.65, 16.55], [-6.63, 5.36, 16.55], [-8.24, 3.44, 17.83], [-9.26, 0.69, 17.86], [-5.87, 4.26, 19.14], [-6.61, 1.48, 19.15], [-7.49, 3.2, 19.73], [-5.0, 0.46, 19.67], [-8.4, 4.93, 20.21], [-9.12, 2.14, 20.23], [-5.75, 0.23, 21.49], [-6.79, 2.92, 21.63], [-8.36, 1.04, 22.88], [-9.03, 3.87, 22.77], [-10.02, 0.01, 23.28], [-7.53, 2.75, 23.47], [-5.95, 1.68, 24.04], [-6.52, 4.39, 23.99], [-8.55, 2.64, 25.08], [-1.79, 4.76, 6.77], [-3.51, 2.9, 8.03], [-4.15, 0.16, 8.08], [-14.99, 1.8, 8.72], [-2.52, 4.57, 8.52], [-0.96, 3.46, 9.1], [-1.63, 0.79, 9.11], [-3.17, 4.37, 10.39], [-4.21, 1.62, 10.53], [-0.87, 5.19, 11.77], [-1.59, 2.42, 11.77], [-2.5, 4.13, 12.32], [0.0, 1.39, 12.32], [-3.39, 0.37, 12.86], [-4.13, 3.08, 12.87], [-0.74, 1.16, 14.15], [-1.76, 3.89, 14.18], [-3.37, 1.98, 15.46], [-4.11, 4.69, 15.46], [0.0, 0.93, 16.01], [-2.5, 3.67, 16.01], [-0.89, 2.65, 16.55], [-1.63, 5.36, 16.55], [-3.24, 3.44, 17.83], [-4.26, 0.69, 17.86], [-0.87, 4.26, 19.14], [-1.61, 1.48, 19.15], [-2.5, 3.2, 19.69], [-15.0, 0.46, 19.67], [-3.41, 4.92, 20.23], [-4.13, 2.14, 20.23], [-0.76, 0.23, 21.47], [-1.82, 2.99, 21.58], [-3.43, 1.13, 22.92], [-4.01, 3.9, 23.05], [-5.05, 0.06, 23.34], [-2.41, 2.78, 23.45], [-0.76, 1.73, 23.8], [-1.44, 4.45, 23.93], [-2.94, 2.49, 25.25], [-11.79, 4.76, 6.77], [-13.51, 2.9, 8.03], [-14.15, 0.16, 8.08], [-9.99, 1.8, 8.72], [-12.52, 4.57, 8.52], [-10.96, 3.46, 9.1], [-11.63, 0.79, 9.11], [-13.17, 4.37, 10.39], [-14.21, 1.62, 10.53], [-10.87, 5.19, 11.77], [-11.59, 2.42, 11.77], [-12.5, 4.13, 12.32], [-10.0, 1.39, 12.32], [-13.39, 0.37, 12.86], [-14.13, 3.08, 12.87], [-10.74, 1.16, 14.15], [-11.76, 3.89, 14.18], [-13.37, 1.98, 15.46], [-14.11, 4.69, 15.46], [-10.0, 0.93, 16.01], [-12.5, 3.67, 16.01], [-10.89, 2.65, 16.55], [-11.63, 5.36, 16.55], [-13.24, 3.44, 17.83], [-14.26, 0.69, 17.86], [-10.87, 4.26, 19.14], [-11.61, 1.48, 19.15], [-12.49, 3.2, 19.71], [-10.0, 0.46, 19.67], [-13.4, 4.92, 20.22], [-14.13, 2.14, 20.23], [-10.78, 0.24, 21.46], [-11.76, 2.97, 21.58], [-13.3, 1.04, 22.83], [-13.98, 3.86, 22.86], [-14.95, 0.04, 23.28], [-12.44, 2.74, 23.43], [-10.85, 1.66, 23.9], [-11.47, 4.38, 23.97], [-13.3, 2.49, 25.12], [-11.3, 5.26, 44.21], [-9.42, 1.07, 44.41], [-9.42, 3.97, 44.41], [-9.43, 2.52, 42.57], [-11.3, 3.87, 42.43], [-11.3, 1.17, 42.43], [-11.3, 5.26, 40.54], [-9.43, 1.15, 40.58], [-9.43, 3.88, 40.58], [-9.43, 2.52, 38.68], [-11.3, 3.89, 38.68], [-11.3, 1.14, 38.68], [-11.3, 5.26, 36.77], [-9.43, 1.15, 36.77], [-9.43, 3.89, 36.77], [-9.43, 2.52, 34.86], [-11.3, 3.89, 34.86], [-11.3, 1.14, 34.86], [-11.3, 5.26, 32.96], [-9.43, 1.15, 32.96], [-9.43, 3.89, 32.96], [-9.45, 2.52, 31.08], [-11.31, 3.9, 31.04], [-11.31, 1.13, 31.04], [-11.29, 5.26, 29.04], [-9.43, 1.14, 29.17], [-9.43, 3.9, 29.17], [-9.39, 2.52, 27.39], [-11.27, 3.82, 27.17], [-11.26, 1.2, 27.18], [-0.05, 5.26, 44.21], [-13.17, 1.07, 44.41], [-13.17, 3.97, 44.41], [-13.18, 2.52, 42.57], [-0.05, 3.87, 42.43], [-0.05, 1.17, 42.43], [-0.05, 5.26, 40.54], [-13.18, 1.15, 40.58], [-13.18, 3.88, 40.58], [-13.18, 2.52, 38.68], [-0.05, 3.89, 38.68], [-0.05, 1.14, 38.68], [-0.05, 5.26, 36.77], [-13.18, 1.15, 36.77], [-13.18, 3.89, 36.77], [-13.18, 2.52, 34.86], [-0.05, 3.89, 34.86], [-0.05, 1.14, 34.86], [-0.05, 5.26, 32.96], [-13.18, 1.15, 32.96], [-13.18, 3.89, 32.96], [-13.17, 2.52, 31.08], [-0.04, 3.9, 31.04], [-0.04, 1.14, 31.04], [-0.06, 5.26, 29.05], [-13.17, 1.12, 29.17], [-13.17, 3.91, 29.16], [-13.18, 2.51, 27.42], [-0.09, 3.82, 27.2], [-0.09, 1.2, 27.2], [-3.8, 5.26, 44.21], [-1.92, 1.07, 44.41], [-1.92, 3.97, 44.41], [-1.93, 2.52, 42.57], [-3.8, 3.87, 42.43], [-3.8, 1.17, 42.43], [-3.8, 5.26, 40.54], [-1.93, 1.15, 40.58], [-1.93, 3.88, 40.58], [-1.93, 2.52, 38.68], [-3.8, 3.89, 38.68], [-3.8, 1.14, 38.68], [-3.8, 5.26, 36.77], [-1.93, 1.15, 36.77], [-1.93, 3.89, 36.77], [-1.93, 2.52, 34.86], [-3.8, 3.89, 34.86], [-3.8, 1.14, 34.86], [-3.8, 5.26, 32.96], [-1.93, 1.15, 32.96], [-1.93, 3.89, 32.96], [-1.91, 2.52, 31.09], [-3.79, 3.89, 31.08], [-3.8, 1.14, 31.07], [-3.81, 5.26, 29.14], [-1.93, 1.13, 29.2], [-1.93, 3.9, 29.2], [-1.96, 2.51, 27.43], [-3.87, 3.84, 27.31], [-3.87, 1.19, 27.32], [-7.55, 5.26, 44.21], [-5.67, 1.07, 44.41], [-5.67, 3.97, 44.41], [-5.68, 2.52, 42.57], [-7.55, 3.87, 42.43], [-7.55, 1.17, 42.43], [-7.55, 5.26, 40.54], [-5.68, 1.15, 40.58], [-5.68, 3.88, 40.58], [-5.68, 2.52, 38.68], [-7.55, 3.89, 38.68], [-7.55, 1.14, 38.68], [-7.55, 5.26, 36.77], [-5.68, 1.15, 36.77], [-5.68, 3.89, 36.77], [-5.68, 2.52, 34.86], [-7.55, 3.89, 34.86], [-7.55, 1.14, 34.86], [-7.55, 5.26, 32.96], [-5.68, 1.15, 32.96], [-5.68, 3.89, 32.96], [-5.69, 2.52, 31.12], [-7.58, 3.9, 31.07], [-7.58, 1.14, 31.07], [-7.56, 5.26, 29.11], [-5.7, 1.12, 29.27], [-5.69, 3.91, 29.28], [-5.68, 2.52, 27.51], [-7.49, 3.84, 27.27], [-7.51, 1.2, 27.24]], "largest_force_eV_per_A": 0.02}, "notes_on_the_results": {"warnings": ["ZnSnF₆'s bare levels, and so the dipole, are those of its partly filled plane, and may be far from a real surface's. So may the line-up, where the crystals hardly bond."]}, "run_times": ["structure search with the learned potential PET-MAD and D3 (240 atoms): 953 s on 16 vCPUs (AMD EPYC).", "r²SCAN+rVV10 potentials and edges of a bulk crystal in our DFT code, 2 runs (3 to 8 atoms): 4 to 8 s each on 16 vCPUs (AMD EPYC).", "HSE06 band edges of a bulk crystal in our DFT code, 2 runs (3 to 8 atoms): 5 to 13 s each on 16 vCPUs (AMD EPYC).", "r²SCAN+rVV10 relaxation of a slab in our DFT code, 3 runs (120 to 240 atoms): 165 to 1,421 s each on 16 vCPUs (AMD EPYC, Intel Xeon).", "r²SCAN+rVV10 single point of a slab in our DFT code, 3 runs (120 to 240 atoms): 55 to 324 s each on 16 vCPUs (AMD EPYC)."]}